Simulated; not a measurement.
{"formula": "FrHgF4", "space_group": "C2/c", "property": "effective masses", "method": {"name": "r²SCAN without spin–orbit coupling or phonons, as the bare bands' conductivity masses, averaged over each edge's carriers at 300 K", "program": "The DFT code and BoltzTraP2 26.3.1"}, "notes": ["A carrier's mass is the harmonic mean over directions.", "The distance to the next band is the least at one k-point, among the states within 0.1 eV of the edge.", "Spin–orbit coupling on its heavy atoms can change the masses markedly.", "The moments are held in their order, which a real crystal may have lost at 300 K. Another order, even of nearly the same energy, can halve or double a heavy mass.", "Values are capped at 50 mₑ. A heavier mass is only rough, and the interpolation's noise can make it far too light.", "The remaining notes are on the crystal's structure and ground state.", "Nearly all the compounds of Fr from which the hull is built are copies of like elements' compounds, so a missing competing phase is likelier than usual.", "r²SCAN can choose the wrong magnetic order, or give one to a crystal that really has none."], "caution": "Some of these results are doubtful; see the notes after them.", "structure": {"cell": {"a": 14.387, "b": 6.296, "c": 6.008, "beta": 113.63}, "sites": [["Fr", "4e", 0, 0.2278, 0.25], ["Hg", "4c", 0.25, 0.25, 0], ["F", "8f", 0.1032, 0.3416, 0.8135], ["F", "8f", 0.1963, -0.0405, 0.689]], "relaxed_in": "r²SCAN", "starting_structure": "a guess, made by putting other elements into another crystal's structure, with its cell estimated from like compounds, by learned potentials and a fit to DFT's volumes"}, "values": {"electron_mass_mₑ": 5.3, "electron_masses_by_direction_mₑ": {"along b": 3.6, "along c": 3.6, "normal to the bc plane": "over 50"}, "electron_density_of_states_mass_mₑ": 15, "effective_density_of_conduction_states_at_300_K_per_cm3": 1.4e+21, "distance_to_the_next_conduction_band_of_its_spin_eV": 0.0, "hole_mass_mₑ": 5.5, "hole_masses_by_direction_mₑ": {"along b": 4.3, "along c": 4.7, "normal to the bc plane": 10}, "hole_density_of_states_mass_mₑ": 9.2, "effective_density_of_valence_states_at_300_K_per_cm3": 7e+20, "distance_to_the_next_valence_band_of_its_spin_eV": 0.0}, "ground_state": {"method": "r²SCAN", "program": "dft", "energy_above_hull_meV_per_atom": 0, "magnetic_order": "antiferromagnetic"}, "notes_on_the_results": {"notes": ["Electrons: 3.58 mₑ along b, 3.60 along c and 200 normal to the bc plane, with a harmonic mean of 5.34. Their density-of-states mass, with all bands and valleys, is 14.6 mₑ. At the edge's own wavevector, the next band of its spin lies 0.18 eV higher. Among the states within 0.1 eV of the edge, that vertical distance falls to zero.", "The gap of these bands, 0.85 eV, is well under HSE06's, 2.10, so their edges may be other states than the real ones, or have other shapes.", "The magnetic cell is twice as large as the crystal's primitive cell. That folds the bands, so the next band can be the same one, brought from another wavevector.", "The remaining notes are on the crystal's structure and ground state.", "The crystal's relaxation moved far from the starting structure.", "At its size, the gap in r²SCAN is typically 20 to 40% too narrow, by our tests, and can be under half the real one."], "on_the_method": {"known_error": "We have no test on magnets or on bands as narrow as its electrons' and holes', whose masses depend strongly on the functional, and whose real carriers often hop as small polarons."}}, "run_times": {"this_property": ["r²SCAN single point with band energies, 6 runs (24 atoms, 72 k-points, spin-polarised): from 33 s (bands at 39 k-points) to 8.3 min (bands at 277 k-points) on 16 vCPUs, summing to 23 min.", "BoltzTraP2, band interpolation and Boltzmann transport (24 atoms, 8 bands, 536 irreducible k-points): 5 s on 4 vCPUs (AMD EPYC).", "Together these used 6.1 vCPU-hours."]}}